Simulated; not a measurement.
{"formula": "Gd6IrO12", "space_group": "R-3", "property": "phonon spectrum", "method": {"name": "harmonic phonons by finite displacements in r²SCAN", "program": "The DFT code for the forces and phonopy 4.13 for the interpolation, with our own scripts for the force constants and sums", "known_error": "In our tests of r²SCAN on magnetic insulators, mostly with a U, the highest optical frequency at Γ, without any longitudinal shift, was typically 1% from the measured one and at worst 35% (17 crystals), and the entropy, which lacks the spins' part, up to 22% too low (4)."}, "notes": ["The force constants are from frozen waves at 4 distinct wavevectors, on a superlattice that is at least 13 Å across.", "The LO–TO splitting is from Born charges and ε∞ found by perturbation theory with PBEsol+U, on the crystal as relaxed in PBEsol+U, with a U of 2.5 eV on Ir, so the longitudinal modes and the highest frequency are less sure than the rest.", "The sums over the modes are given whether or not the crystal survives to each temperature, and leave out anharmonicity, thermal expansion and the spins' part.", "An instability between the calculated wavevectors could be missed, as could a weak one to a uniform strain.", "The Debye temperature is that of a Debye spectrum with the same mean frequency, and can lie far from the usual one, which rests on the sound waves.", "The dispersion's lines are in the reciprocal axes of the conventional cell, and run from Γ up to the wave that doubles the primitive cell. A point with * is interpolated, which is least sure for the lowest branches, and can make a real mode imaginary. At ζ = 0 the longitudinal modes have their shift for that direction.", "Wavevectors q are in the reciprocal axes of the conventional cell. After ≡ comes the shortest equivalent one.", "The values leave out spin–orbit coupling.", "The remaining notes are on the crystal's structure and ground state.", "With spin–orbit coupling a gap in r²SCAN is usually too narrow, so it needn't be nearer the real one than the gap without.", "The magnetic orders were compared without spin–orbit coupling, which is strong on Ir, and can change which is lowest.", "r²SCAN can choose the wrong magnetic order, or give one to a crystal that really has none."], "caution": "The crystal's structure or ground state is in some doubt; see the notes after the results.", "structure": {"cell": {"a": 9.893, "c": 9.455}, "sites": [["Gd", "18f", 0.0447, 0.2558, 0.6452], ["Ir", "3a", 0, 0, 0], ["O", "18f", 0.0345, 0.2247, 0.4019], ["O", "18f", 0.0418, 0.1839, 0.8904]], "relaxed_in": "r²SCAN", "starting_structure": "a guess, made by putting other elements into another crystal's structure, and relaxing or resizing it with learned potentials"}, "values": {"has_imaginary_modes": false, "highest_frequency_cm-1": 697, "optical_frequencies_at_gamma_cm-1": [86, 86, 97, 109, 111, 111, 119, 119, 127, 137, 137, 142, 165, 170, 170, 187, 190, 190, 227, 229, 229, 268, 268, 282, 322, 322, 327, 327, 329, 334, 358, 358, 361, 361, 369, 371, 392, 397, 397, 398, 398, 437, 473, 505, 527, 527, 541, 541, 564, 566, 566, 616, 616, 696], "frequencies_at_zone_boundary_cm-1": {"q = (0, 1/2, 1)": [62, 73, 81, 89, 92, 94, 100, 106, 110, 118, 122, 126, 130, 133, 143, 151, 154, 173, 186, 193, 200, 206, 210, 227, 275, 291, 299, 308, 314, 318, 320, 329, 332, 355, 358, 364, 368, 379, 390, 390, 396, 419, 425, 436, 457, 490, 511, 512, 524, 530, 548, 589, 597, 601, 609, 661, 690], "q = (1/2, 0, 1/2)": [65, 67, 69, 72, 86, 95, 95, 109, 113, 120, 123, 124, 134, 135, 140, 147, 165, 177, 183, 194, 205, 210, 224, 227, 268, 278, 306, 310, 316, 316, 322, 332, 334, 354, 356, 365, 367, 383, 387, 394, 401, 418, 425, 433, 472, 474, 502, 514, 528, 541, 554, 572, 585, 600, 612, 652, 692], "q = (0, 0, 3/2) ≡ (0, 1, 1/2)": [77, 77, 87, 98, 98, 103, 105, 105, 112, 113, 113, 122, 126, 126, 140, 140, 156, 179, 184, 184, 201, 203, 214, 214, 268, 268, 304, 304, 318, 319, 328, 330, 330, 356, 356, 367, 377, 384, 384, 397, 397, 407, 424, 424, 473, 507, 507, 514, 514, 525, 534, 586, 610, 610, 643, 643, 685]}, "dispersion_cm-1": {"(ζ, 0, 0)": {"ζ = 0": [0, 0, 0, 86, 86, 97, 109, 111, 113, 119, 119, 127, 137, 142, 153, 165, 170, 176, 187, 190, 190, 227, 229, 229, 268, 270, 282, 322, 322, 327, 329, 334, 344, 358, 361, 361, 369, 371, 389, 392, 397, 397, 398, 437, 472, 473, 505, 527, 541, 541, 545, 564, 566, 616, 616, 621, 696], "ζ = 3/4*": [69, 71, 81, 86, 89, 92, 99, 103, 116, 118, 121, 124, 130, 137, 145, 151, 158, 165, 188, 192, 201, 207, 213, 222, 281, 294, 298, 307, 316, 319, 320, 326, 332, 354, 358, 363, 372, 381, 387, 393, 400, 414, 421, 439, 444, 499, 502, 519, 520, 531, 550, 582, 593, 604, 627, 650, 692], "ζ = 3/2": [62, 73, 81, 89, 92, 94, 100, 106, 110, 118, 122, 126, 130, 133, 143, 151, 154, 173, 186, 193, 200, 206, 210, 227, 275, 291, 299, 308, 314, 318, 320, 329, 332, 355, 358, 364, 368, 379, 390, 390, 396, 419, 425, 436, 457, 490, 511, 512, 524, 530, 548, 589, 597, 601, 609, 661, 690]}, "(ζ, ζ, 0)": {"ζ = 0": [0, 0, 0, 86, 86, 97, 109, 111, 113, 119, 119, 127, 137, 142, 153, 165, 170, 176, 187, 190, 190, 227, 229, 229, 268, 270, 282, 322, 322, 327, 329, 334, 344, 358, 361, 361, 369, 371, 389, 392, 397, 397, 398, 437, 472, 473, 505, 527, 541, 541, 545, 564, 566, 616, 616, 621, 696], "ζ = 1/3*": [53, 61, 83, 86, 91, 97, 101, 108, 109, 115, 119, 125, 129, 135, 143, 154, 159, 175, 187, 190, 204, 207, 218, 227, 276, 289, 295, 309, 312, 315, 322, 328, 336, 351, 358, 368, 373, 377, 384, 394, 399, 411, 424, 439, 459, 486, 504, 514, 526, 531, 553, 582, 591, 602, 615, 650, 695], "ζ = 1/2": [62, 73, 81, 89, 92, 94, 100, 106, 110, 118, 122, 126, 130, 133, 143, 151, 154, 173, 186, 193, 200, 206, 210, 227, 275, 291, 299, 308, 314, 318, 320, 329, 332, 355, 358, 364, 368, 379, 390, 390, 396, 419, 425, 436, 457, 490, 511, 512, 524, 530, 548, 589, 597, 601, 609, 661, 690]}, "(0, 0, ζ)": {"ζ = 0": [0, 0, 0, 86, 86, 97, 109, 111, 111, 119, 119, 127, 137, 137, 149, 165, 170, 170, 187, 190, 190, 227, 229, 229, 268, 268, 308, 322, 322, 327, 327, 334, 358, 358, 361, 361, 363, 371, 380, 397, 397, 398, 398, 437, 442, 505, 510, 527, 527, 541, 541, 566, 566, 597, 616, 616, 696], "ζ = 3/4*": [66, 66, 81, 84, 84, 90, 94, 94, 119, 119, 126, 135, 135, 138, 139, 153, 161, 161, 193, 193, 196, 214, 215, 215, 287, 287, 308, 308, 313, 324, 324, 327, 344, 354, 354, 367, 375, 375, 395, 395, 402, 412, 423, 428, 428, 508, 508, 514, 530, 530, 545, 587, 590, 590, 638, 638, 690], "ζ = 3/2": [77, 77, 87, 98, 98, 103, 105, 105, 112, 113, 113, 122, 126, 126, 140, 140, 156, 179, 184, 184, 201, 203, 214, 214, 268, 268, 304, 304, 318, 319, 328, 330, 330, 356, 356, 367, 377, 384, 384, 397, 397, 407, 424, 424, 473, 507, 507, 514, 514, 525, 534, 586, 610, 610, 643, 643, 685]}}, "density_of_states": {"bin_width_cm-1": 40, "percent_of_modes": [0, 4, 13, 11, 7, 7, 2, 8, 9, 10, 6, 2, 5, 5, 4, 4, 1, 2]}, "mean_frequency_cm-1": 310, "mean_frequency_by_element_cm-1": {"Gd": 138, "Ir": 196, "O": 405}, "debye_temperature_of_the_mean_frequency_K": 594, "widest_gap_cm-1": 38, "branch_groups": [{"branches": 24, "range_cm-1": [0, 229], "kinetic_energy_percent": {"Gd": 72, "O": 19}}, {"branches": 32, "range_cm-1": [267, 661], "kinetic_energy_percent": {"O": 95}}, {"branches": 1, "range_cm-1": [685, 697], "kinetic_energy_percent": {"O": 100}}], "zero_point_energy_meV_per_atom": 57.6, "vibrational_free_energy_meV_per_atom": {"50 K": 57, "100 K": 55, "200 K": 44, "298 K": 25, "600 K": -72, "1000 K": -257}, "vibrational_entropy_J_per_K_mol_atoms": {"50 K": 1.8, "100 K": 6.2, "200 K": 15.2, "298 K": 22.6, "600 K": 38.0, "1000 K": 50.3}, "isochoric_heat_capacity_J_per_K_mol_atoms": {"50 K": 3.9, "100 K": 9.3, "200 K": 16.6, "298 K": 20.2, "600 K": 23.5, "1000 K": 24.4}, "isochoric_specific_heat_at_298_K_J_per_g_K": 0.289, "mean_on_site_force_constant_N_per_m": {"Gd": 223, "Ir": 662, "O": 173}, "rms_displacement_along_one_axis_at_298_K_Å": {"Gd": 0.067, "Ir": 0.054, "O": 0.08}, "rms_displacement_along_one_axis_at_0_K_Å": {"Gd": 0.031, "Ir": 0.026, "O": 0.056}, "rms_displacement_by_axis_at_298_K_Å": {"Gd": {"c": 0.066, "perpendicular to c": 0.068}, "Ir": {"c": 0.054, "perpendicular to c": 0.055}, "O": {"c": 0.079, "perpendicular to c": 0.081}}}, "ground_state": {"method": "r²SCAN", "program": "dft", "energy_above_hull_meV_per_atom": 0, "magnetic_order": "antiferromagnetic"}, "notes_on_the_results": {"notes": ["The optical frequencies at Γ are without the shift of the longitudinal modes, which takes none above the highest.", "The zone's boundary is listed only where a wave doubles the cell. The softest mode there has 89% of its kinetic energy on Gd and 11% on O, and moves the atoms mostly perpendicular to c. Gd moves furthest.", "The forces are those of its calculated antiferromagnetic order at 0 K.", "The remaining notes are on the crystal's structure and ground state.", "The ground state's band edges weren't searched for again with spin–orbit coupling, so its gap with that may be too wide.", "Without a U, the gap in r²SCAN of a compound with moments on an open d shell can be several times too narrow."]}, "run_times": {"this_property": ["r²SCAN single point, 92 runs (spin-polarised): from 31 s (38 atoms, 4×4×4 k-mesh) to 3.4 min (76 atoms, 32 k-points) on 16 vCPUs (AMD EPYC), summing to 3.3 h.", "PBEsol+U single point (38 atoms, 3×3×3 k-mesh, spin-polarised): 22 s on 4 vCPUs (AMD EPYC).", "PBEsol+U single point, 2 runs (38 atoms, spin-polarised): 18 s (80 k-points) and 25 s (96 k-points) on 16 vCPUs (AMD EPYC).", "PBEsol+U relaxation (38 atoms, 50 k-points, spin-polarised, 6 steps): 30 s on 16 vCPUs (AMD EPYC).", "PBEsol+U single point with band energies, 2 runs (38 atoms, 80 k-points, spin-polarised): 38 s (bands at 42 k-points) and 57 s (bands at 72 k-points) on 16 vCPUs (AMD EPYC).", "PBEsol+U DFPT permittivity and Born charges with their ground state (38 atoms, 80 k-points, 96-point k-mesh for the field's response in a reduced basis, spin-polarised): 27 min on 32 vCPUs (Intel Xeon).", "phonopy, phonon spectrum and thermal properties from given force constants (19 atoms): 5 s on 4 vCPUs (AMD EPYC).", "phonopy, phonon density of states from given force constants (19 atoms): 2 s on 4 vCPUs (AMD EPYC).", "phonopy, phonon dispersion from given force constants (19 atoms): 2 s on 4 vCPUs (AMD EPYC).", "Together these used 68 vCPU-hours."]}}